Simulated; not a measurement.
{"material": "Pna2₁ CdP₂(110) on I-42d CuGaS₂(101)", "family": "junctions of semiconductors and insulators", "design": {"substrate": "CuGaS2", "film": "CdP2", "fit": 1}, "method": "One abrupt interface between two stoichiometric slabs in vacuum, at 0 K, with the film strained to the substrate. Indices are on the axes of each space group's standard setting. Each crystal was relaxed beforehand in r²SCAN+rVV10 in VASP. The learned potential PET-MAD ranked its faces and endings, and with D3 chose the arrangement, and but for magnetic metals and some other magnets set the film's thinning and inner displacements and each slab's far face, which DFT holds as they are. r²SCAN+rVV10 in our DFT code (PAW, 480 eV, dipole correction) relaxed up to 6 Å on each side of the interface, and the same atoms of each slab alone, for up to three pairs of endings. The values are those of the pair with the highest work of separation less the cost of its two cuts, which is the potential's less what the bare slabs gain in DFT. Band edges are those of the unstrained bulk crystals in HSE06, plus any spin–orbit shift from r²SCAN in VASP, lined up by the atoms' potentials in each slab's middle, and followed to the interface along any field there.", "check_against_measurements": {"summary": "The valence offsets were compared with published measurements on 103 pairs, whatever face was measured, and the conduction offsets on 40, many of them derived from measured gaps. They were 0.91 and 0.93 eV off (root mean square). Half of the valence offsets were within 0.38 eV, but 19 missed by over 1 eV, and the worst by 3.9 eV. Sorted afterwards, those with a face that is said to be made neutral by a partly filled plane, or with a warning of a field, did no better than predicting no change, and those with a gap of over 6 eV were about 1.2 eV off. The work and the dipole are unchecked. About a fifth of the library was added after this comparison: most of its magnets, ordered alloys and semimetals, every crystal of over 24 atoms, and those with Pr, Nd or a noble gas.", "properties": {"valence offset": {"bar": "missed, with a mean error in a change of 0.92 eV, against a bar of 0.35 and 1.76 for predicting no change", "least_change_taken_as_resolved": "0.95 eV"}, "conduction offset": {"bar": "missed, with a mean error in a change of 0.70 eV, against a bar of 0.35 and 1.42 for predicting no change", "least_change_taken_as_resolved": "0.95 eV"}}}, "known_limit": "Our DFT code often warns that a k-mesh, which is shifted off Γ, lacks the crystal's symmetry. For 107 bulk crystals with that warning, the HSE06 gaps were within 0.1 eV of VASP's. Its effect on the slabs is untested.", "warnings": ["Nothing tests how far the two crystals would react in time, or whether this interface could be grown. Other faces, endings or oxygen contents can give very different values."], "substrate": {"formula": "CuGaS2", "space_group": "I-42d", "lattice_lengths_A": [5.306, 5.306, 10.462], "face": "(101)", "cells_in_the_ending": 1, "outer_planes_before_relaxing": "Cu, S at 0.6 Å, Cu at 1.2 Å, S at 1.8 Å", "on_the_relaxed_bare_face": "each element's outermost atom lies at a depth of 0.0 Å for S, 0.5 Å for Cu and 2.0 Å for Ga", "hse06_gap_eV": 2.18, "r2scan_rvv10_gap_without_spin_orbit_coupling_eV": 1.28, "spin_orbit_coupling_included": true, "bare_ionisation_energy_eV": 5.91, "bare_electron_affinity_eV": 3.73}, "film": {"formula": "CdP2", "space_group": "Pna2_1", "lattice_lengths_A": [9.919, 5.402, 5.17], "face": "(110)", "cells_in_the_ending": 1, "outer_planes_before_relaxing": "Cd, CdP₂ at 1.0 Å, P at 1.3 Å, P at 1.8 Å", "on_the_relaxed_bare_face": "each element's outermost atom lies at a depth of 0.0 Å for P and 0.1 Å for Cd", "note": "The lattice lengths are the unstrained crystal's, and the bare levels the strained film's.", "hse06_gap_eV": 2.12, "r2scan_rvv10_gap_without_spin_orbit_coupling_eV": 1.6, "spin_orbit_coupling_included": true, "bare_ionisation_energy_eV": 5.28, "bare_electron_affinity_eV": 3.17}, "fit": "1 cell of CdP₂(110) on 2 of CuGaS₂(101), with [001] along [010], in 62.2 Å² and 128 atoms; the film is strained by +3.9% and +2.6% in the plane and −2.8% along its normal", "values": {"valence_offset_eV": 0.12, "conduction_offset_eV": 0.05, "work_of_separation_J_per_m2": 1.08, "shortest_distance_across_A": 2.27, "interface_dipole_eV": -0.51, "alignment": "between types I and II, as the two conduction edges are nearly level"}, "standard_errors": {}, "definitions": {"valence_offset_eV": "The film's valence edge less the substrate's.", "conduction_offset_eV": "The film's conduction edge less the substrate's.", "work_of_separation_J_per_m2": "The energy to part the interface into two relaxed slabs, with the film still strained.", "shortest_distance_across_A": "The shortest distance between an atom of the substrate and one of the film.", "interface_dipole_eV": "How far joining raises the film's levels against the substrate's, from where a common vacuum level puts them."}, "search": ["the learned potential PET-MAD, with D3's dispersion, relaxed 64 placings of 2 pairs of endings, and has a work of separation of 1.13 J/m² for this one", "CuGaS₂ ends, before relaxing and in one cell of its face, in Cu, S at 0.6 Å, Cu at 1.2 Å, S at 1.8 Å", "CdP₂ ends, before relaxing and in one cell of its face, in Cd, CdP₂ at 1.0 Å, P at 1.3 Å, P at 1.8 Å"], "other_endings": ["in the same DFT with CuGaS₂ ending in S, Ga at 0.6 Å, S at 1.2 Å, Ga at 1.8 Å, which ranks 0.23 J/m² behind: valence offset −0.23 eV, conduction offset −0.30 eV, dipole −1.05 eV and work of separation 0.86 J/m², with a bare ionisation energy of 6.10 eV for CuGaS₂ and P–Ga nearest across (its joined cell's furthest atom, of S, moved 0.42 Å)"], "bonding": "shortest distance across 2.27 Å (P–Cu, the film's atom first); contacts within 1.17 times their covalent radii and 0.7 Å of both atoms' shortest: P–Cu 8.0 per nm² at 2.27–2.44 Å, Cd–S 3.2 per nm² at 2.56–2.82 Å, Cd–Cu 3.2 per nm² at 2.69–2.82 Å", "structure": {"cell_A": [[5.306, 0.0, 0.0], [0.0, 11.731, 0.0], [0.0, 0.0, 53.76]], "symbols": "S Ga S Ga S Cu S Cu S Ga S Ga S Cu S Cu S Ga S Ga S Cu S Cu S Ga S Ga S Cu S Cu S Ga S Ga S Cu S Cu S Ga S Ga S Cu S Cu S Ga S Ga S Cu S Cu S Ga S Ga S Cu S Cu S Ga S Ga S Cu S Cu S Ga S Ga S Cu S Cu Cd Cd P P P P P P P P Cd Cd Cd Cd P P P P P P P P Cd Cd Cd Cd P P P P P P P P Cd Cd Cd Cd P P P P P P P P Cd Cd", "substrate_atoms": 80, "positions_from_the_learned_potential_A": [[3.98, 5.03, 6.7], [2.27, 0.77, 7.82], [1.27, 2.74, 7.69], [2.64, 4.39, 8.38], [4.05, 0.37, 9.11], [0.1, 2.17, 9.57], [3.97, 3.87, 10.21], [5.27, 5.65, 10.79], [1.33, 1.57, 11.4], [2.65, 3.33, 11.99], [1.32, 5.1, 12.58], [0.0, 1.0, 13.17], [3.98, 2.77, 13.77], [0.0, 4.53, 14.36], [1.33, 0.43, 14.95], [2.65, 2.2, 15.54], [1.33, 3.96, 16.13], [2.65, 5.73, 16.72], [3.98, 1.63, 17.31], [0.0, 3.4, 17.9], [3.98, 5.17, 18.5], [2.65, 1.07, 19.09], [1.33, 2.83, 19.68], [2.65, 4.6, 20.27], [3.98, 0.5, 20.86], [0.0, 2.27, 21.45], [3.98, 4.03, 22.05], [0.0, 5.8, 22.64], [1.33, 1.7, 23.23], [2.65, 3.47, 23.82], [1.36, 5.25, 24.41], [5.28, 1.13, 24.98], [3.99, 2.92, 25.57], [0.03, 4.7, 26.17], [1.32, 0.54, 26.73], [2.6, 2.36, 27.28], [1.3, 4.13, 27.99], [4.96, 0.22, 28.18], [3.58, 1.69, 29.18], [4.91, 3.57, 29.41], [1.33, 10.9, 6.7], [4.92, 6.64, 7.82], [3.92, 8.6, 7.69], [5.3, 10.26, 8.38], [1.4, 6.24, 9.11], [2.75, 8.04, 9.57], [1.31, 9.74, 10.21], [2.62, 11.51, 10.79], [3.98, 7.43, 11.4], [0.0, 9.2, 11.99], [3.98, 10.96, 12.58], [2.65, 6.86, 13.17], [1.33, 8.63, 13.77], [2.65, 10.4, 14.36], [3.98, 6.3, 14.95], [0.0, 8.06, 15.54], [3.98, 9.83, 16.13], [0.0, 11.6, 16.72], [1.32, 7.5, 17.31], [2.65, 9.26, 17.9], [1.33, 11.03, 18.5], [0.0, 6.93, 19.09], [3.98, 8.7, 19.68], [0.0, 10.46, 20.27], [1.33, 6.36, 20.86], [2.65, 8.13, 21.45], [1.32, 9.9, 22.05], [2.65, 11.66, 22.64], [3.98, 7.57, 23.23], [0.0, 9.33, 23.82], [3.98, 11.09, 24.4], [2.74, 6.97, 25.07], [1.35, 8.72, 25.55], [2.67, 10.46, 26.16], [4.05, 6.42, 26.87], [0.21, 8.13, 27.45], [4.07, 9.92, 27.89], [3.0, 5.61, 28.81], [1.69, 7.61, 29.07], [2.9, 9.51, 29.84], [2.96, 11.51, 46.99], [2.92, 5.82, 46.49], [1.18, 7.72, 47.06], [4.02, 2.01, 46.99], [2.28, 3.37, 46.76], [2.17, 9.37, 46.06], [4.95, 7.12, 45.53], [4.98, 1.58, 45.04], [1.3, 3.09, 44.84], [3.92, 8.86, 44.76], [0.36, 10.81, 44.68], [0.44, 5.36, 43.82], [3.12, 2.14, 43.27], [3.09, 8.51, 42.34], [1.27, 10.42, 42.3], [3.88, 4.46, 42.27], [2.31, 6.04, 42.07], [2.29, 0.45, 41.52], [4.94, 9.79, 40.95], [4.96, 4.2, 40.39], [1.22, 5.77, 40.2], [3.92, 11.54, 40.16], [0.44, 1.72, 40.13], [0.44, 8.1, 39.19], [3.09, 4.82, 38.67], [3.09, 11.19, 37.73], [1.27, 1.37, 37.69], [3.88, 7.14, 37.66], [2.31, 8.72, 37.46], [2.29, 3.13, 36.91], [4.94, 0.74, 36.34], [4.96, 6.88, 35.78], [1.22, 8.46, 35.59], [3.92, 2.5, 35.55], [0.44, 4.41, 35.52], [0.45, 10.79, 34.62], [3.1, 7.53, 34.07], [3.1, 2.12, 33.1], [1.31, 4.05, 33.09], [3.84, 9.88, 33.18], [2.24, 11.37, 32.84], [2.33, 5.79, 32.35], [4.97, 3.46, 31.73], [4.74, 9.51, 31.28], [1.32, 10.75, 30.92], [3.94, 5.28, 30.85], [0.39, 7.13, 31.22], [0.97, 1.46, 30.33]], "relaxed_positions_A": [[3.98, 5.03, 6.7], [2.27, 0.77, 7.82], [1.27, 2.74, 7.69], [2.64, 4.39, 8.38], [4.05, 0.37, 9.11], [0.1, 2.17, 9.57], [3.97, 3.87, 10.21], [5.27, 5.65, 10.79], [1.33, 1.57, 11.4], [2.65, 3.33, 11.99], [1.32, 5.1, 12.58], [0.0, 1.0, 13.17], [3.98, 2.77, 13.77], [0.0, 4.53, 14.36], [1.33, 0.43, 14.95], [2.65, 2.2, 15.54], [1.33, 3.96, 16.13], [2.65, 5.73, 16.72], [3.98, 1.63, 17.31], [0.0, 3.4, 17.9], [3.98, 5.17, 18.5], [2.65, 1.07, 19.09], [1.33, 2.83, 19.68], [2.65, 4.6, 20.27], [3.98, 0.5, 20.86], [0.0, 2.27, 21.45], [3.98, 4.03, 22.05], [0.0, 5.8, 22.64], [1.33, 1.7, 23.23], [2.65, 3.47, 23.82], [1.36, 5.25, 24.41], [5.28, 1.12, 24.98], [3.99, 2.92, 25.57], [0.02, 4.69, 26.17], [1.31, 0.54, 26.73], [2.61, 2.35, 27.28], [1.3, 4.11, 27.98], [5.0, 0.22, 28.22], [3.59, 1.69, 29.17], [4.89, 3.58, 29.41], [1.33, 10.9, 6.7], [4.92, 6.64, 7.82], [3.92, 8.6, 7.69], [5.3, 10.26, 8.38], [1.4, 6.24, 9.11], [2.75, 8.04, 9.57], [1.31, 9.74, 10.21], [2.62, 11.51, 10.79], [3.98, 7.43, 11.4], [0.0, 9.2, 11.99], [3.98, 10.96, 12.58], [2.65, 6.86, 13.17], [1.33, 8.63, 13.77], [2.65, 10.4, 14.36], [3.98, 6.3, 14.95], [0.0, 8.06, 15.54], [3.98, 9.83, 16.13], [0.0, 11.6, 16.72], [1.32, 7.5, 17.31], [2.65, 9.26, 17.9], [1.33, 11.03, 18.5], [0.0, 6.93, 19.09], [3.98, 8.7, 19.68], [0.0, 10.46, 20.27], [1.33, 6.36, 20.86], [2.65, 8.13, 21.45], [1.32, 9.9, 22.05], [2.65, 11.66, 22.64], [3.98, 7.57, 23.23], [0.0, 9.33, 23.82], [3.97, 11.09, 24.4], [2.73, 6.99, 25.07], [1.34, 8.73, 25.56], [2.67, 10.46, 26.18], [4.04, 6.42, 26.87], [0.2, 8.13, 27.47], [4.06, 9.92, 27.91], [3.01, 5.62, 28.82], [1.69, 7.59, 29.08], [2.88, 9.52, 29.86], [2.95, 11.53, 47.0], [2.91, 5.83, 46.5], [1.17, 7.74, 47.08], [4.01, 2.02, 47.01], [2.27, 3.39, 46.78], [2.16, 9.38, 46.07], [4.95, 7.13, 45.55], [4.97, 1.59, 45.05], [1.29, 3.1, 44.86], [3.91, 8.88, 44.77], [0.35, 10.83, 44.7], [0.43, 5.37, 43.83], [3.11, 2.15, 43.29], [3.08, 8.52, 42.35], [1.27, 10.43, 42.32], [3.87, 4.47, 42.28], [2.3, 6.05, 42.09], [2.28, 0.46, 41.54], [4.93, 9.81, 40.96], [4.95, 4.21, 40.41], [1.21, 5.79, 40.22], [3.91, 11.56, 40.18], [0.43, 1.74, 40.14], [0.43, 8.11, 39.21], [3.08, 4.84, 38.68], [3.08, 11.21, 37.74], [1.27, 1.39, 37.71], [3.87, 7.15, 37.67], [2.3, 8.73, 37.48], [2.28, 3.14, 36.93], [4.93, 0.76, 36.35], [4.95, 6.89, 35.8], [1.21, 8.47, 35.61], [3.91, 2.51, 35.57], [0.43, 4.42, 35.53], [0.44, 10.8, 34.62], [3.1, 7.55, 34.08], [3.09, 2.11, 33.11], [1.31, 4.05, 33.1], [3.82, 9.9, 33.19], [2.21, 11.38, 32.83], [2.33, 5.8, 32.36], [4.96, 3.47, 31.72], [4.74, 9.48, 31.29], [1.28, 10.77, 30.89], [3.94, 5.28, 30.88], [0.4, 7.13, 31.24], [1.03, 1.5, 30.35]], "largest_force_eV_per_A": 0.046}, "run_times": ["structure search with the learned potential PET-MAD and D3 (128 atoms): 288 s on 16 vCPUs (AMD EPYC).", "r²SCAN+rVV10 potentials and edges of a bulk crystal in our DFT code, 2 runs (8 to 12 atoms): 7 s each on 16 vCPUs (AMD EPYC).", "HSE06 band edges of a bulk crystal in our DFT code, 2 runs (8 to 12 atoms): 11 to 13 s each on 16 vCPUs (AMD EPYC).", "r²SCAN+rVV10 relaxation of a slab in our DFT code, 5 runs (48 to 128 atoms): 35 to 631 s each on 16 vCPUs (AMD EPYC, Intel Xeon).", "r²SCAN+rVV10 single point of a slab in our DFT code, 5 runs (48 to 128 atoms): 19 to 157 s each on 16 vCPUs (AMD EPYC, Intel Xeon)."]}